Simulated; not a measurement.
{"formula": "RaHg2F8", "space_group": "I422", "property": "band gap", "method": {"name": "HSE06, without phonons or spin–orbit coupling, but for the values that name the coupling", "program": "dft", "known_error": "We have no test on such magnets, and in our tests on 44 magnetic insulators of 3d metals HSE06 missed the measured gap by 0.7 eV on average."}, "notes": ["Whether the gap is direct is judged in the zone of the magnetic cell, which is twice as large as the crystal's primitive cell and folds its bands.", "That is with the moments along c, and is only an estimate, since a magnet's band edges may be other states in the two methods.", "The remaining notes are on the crystal's structure and ground state.", "Nearly all the compounds of Ra from which the hull is built are copies of like elements' compounds, so a missing competing phase is likelier than usual.", "r²SCAN can choose the wrong magnetic order, or give one to a crystal that really has none."], "structure": {"cell": {"a": 5.682, "c": 12.913}, "sites": [["Ra", "2a", 0, 0, 0], ["Hg", "4d", 0, 0.5, 0.25], ["F", "16k", 0.1856, 0.3069, 0.8566]], "relaxed_in": "r²SCAN", "starting_structure": "a guess, made by putting other elements into another crystal's structure, with its cell estimated from like compounds, by learned potentials and a fit to DFT's volumes"}, "values": {"band_gap_eV": 2.34, "gap_type": "indirect, but nearly direct", "least_direct_gap_eV": 2.37, "band_gap_with_spin_orbit_eV": 2.23, "sizes_of_the_largest_moments_within_atomic_spheres_μB": {"Hg": 0.35, "F": 0.17}}, "ground_state": {"method": "r²SCAN", "program": "dft", "energy_above_hull_meV_per_atom": 22, "band_gap_eV": 1.04, "band_gap_with_spin_orbit_eV": 0.93, "magnetic_order": "antiferromagnetic"}, "notes_on_the_results": {"notes": ["The gap with spin–orbit coupling is HSE06's, less the 0.11 eV that the coupling takes from the gap in r²SCAN on this structure."]}, "run_times": {"this_property": ["HSE06 single point with band energies (22 atoms, 8 k-points, bands at 4 k-points, spin-polarised): 71 s on 32 vCPUs (Intel Xeon)."]}}